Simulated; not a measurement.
{"property": "segregation of a dopant, solute or vacancy to a planar fault", "host": "GaSb", "host_structure": "zinc-blende", "fault": "antiphase boundary on (1 1 0)", "guest": "Al on a site of Ga, neutral", "series": ["Guests on sites of Ga at the antiphase boundary on (1 1 0) in zinc-blende GaSb"], "definition": "A segregation energy is that of the cell with the guest at a site, less that with it at the reference, 7.6 Å from the fault's middle. A negative one means that the fault binds the guest. The two elements change places across the boundary, so that as built like atoms bond, as many of each. The record is for this charge alone, which needn't be the stable one.", "method": "r²SCAN in VASP 6.6.1, with plane waves and PAW, in a fixed periodic cell of 128 sites, in which the faults lie 17 Å apart and the guest 10.6 Å from its images. The learned potential PET-MAD, which knows no charge, relaxed 16 starts, with the guest or its neighbours pushed off each site. r²SCAN relaxed every atom, from each ideal site, shaken and without symmetry. It took the PAW files Sb_GW, Ga and Al, and our own optimiser moved the atoms. Any Bader charges are critic2's, on VASP's grid, and any moments are within the PAW spheres. The plane waves had a cutoff of 350 eV, with Gaussian smearing of 0.01 eV, and energies are taken to zero width. The k-mesh was 2×2×1, shifted off Γ. Each final structure was run with and without spin, unless it had closed shells and a gap of over 0.4 eV, and the lower state kept. HSE06 and PBEsol repeated the main sites as single points on r²SCAN's structures, at 350 and 350 eV. The structures were scaled by 0.999 for PBEsol, which brings the pure host to that functional's own volume. HSE06 began from r²SCAN's spin, at the one k-point (¼, ¼, ¼) and with a coarser grid for the orbitals, and its energies add r²SCAN's change from those to its own mesh and grid. There is no spin–orbit coupling, and no vibration or temperature. Neighbours are listed out to 3.24 Å, or to 1.22 times the nearest one's distance if that is more. The clean fault's and the perfect crystal's values are from smaller cells, with their own meshes and cutoffs.", "known_errors": "No segregation energy has been checked against a measurement. Wider or longer cells moved ten guests' energies by 0.003 eV (3%) on average, and at most by 0.019. A search with about three times the starts, and harder shakes, changed one of 32 cases drawn at random by over 0.01 eV: an interstitial H, by 0.08. None of those guests had a lone pair. Any checks and tests that are quoted were made in another program, our DFT code, on like cells. On 33 cases in semiconductors, the two programs' segregation energies differed on average by 0.005 eV (2%) in r²SCAN and 0.004 (2%) in HSE06, and at most by 0.04 of 1.5 eV.", "segregation_energy_on_the_site_nearest_the_fault's_middle_eV": {"r2SCAN": 0.143, "HSE06": 0.135, "PBEsol": 0.127}, "agreement": "The methods agree on the sign. They span 0.016, or 12% of their mean size.", "lowest_site_near_the_fault": {"height_ang": -3.27, "segregation_energy_eV": {"r2SCAN": 0.004, "HSE06": 0.003, "PBEsol": 0.003}}, "sites": [{"height_ang": -0.99, "segregation_energy_eV": {"r2SCAN": 0.143, "HSE06": 0.135, "PBEsol": 0.127}, "r2SCAN": {"without_the_guest": {"neighbours_ang": "1 Ga at 2.433, 3 Sb at 2.671"}, "neighbours_ang": "1 Ga at 2.474, 2 Sb at 2.679, 1 Sb at 2.683", "move_off_the_site_ang": 0.06, "bader_charge_e": 1.7, "gap_on_a_mesh_that_misses_the_band_edges_eV": 1.23}}, {"height_ang": -3.27, "segregation_energy_eV": {"r2SCAN": 0.004, "HSE06": 0.003, "PBEsol": 0.003}, "r2SCAN": {"without_the_guest": {"neighbours_ang": "2 Sb at 2.652, 1 Sb at 2.658, 1 Sb at 2.670"}, "neighbours_ang": "2 Sb at 2.666, 1 Sb at 2.671, 1 Sb at 2.682", "move_off_the_site_ang": 0.0, "bader_charge_e": 1.7, "gap_on_a_mesh_that_misses_the_band_edges_eV": 1.24}}, {"height_ang": -5.43, "segregation_energy_eV": {"r2SCAN": 0.001}, "r2SCAN": {"without_the_guest": {"neighbours_ang": "4 Sb at 2.655"}, "neighbours_ang": "3 Sb at 2.667, 1 Sb at 2.670", "move_off_the_site_ang": 0.0, "bader_charge_e": 1.7, "gap_on_a_mesh_that_misses_the_band_edges_eV": 1.24}}, {"height_ang": -7.59, "role": "the reference", "stands_at_eV": 0.0, "r2SCAN": {"without_the_guest": {"neighbours_ang": "4 Sb at 2.656"}, "neighbours_ang": "4 Sb at 2.669", "move_off_the_site_ang": 0.0, "bader_charge_e": 1.7, "gap_on_a_mesh_that_misses_the_band_edges_eV": 1.24}}], "relaxation_volume_at_the_reference_from_the_cell's_pressure_r2SCAN_ang3": 1.4, "clean_fault_r2SCAN": {"energy_mJ_per_m2": 201, "expansion_along_the_normal_ang": 0.016, "volume_for_each_site_ang3": 28.86}, "perfect_crystal_r2SCAN": {"space_group": "F-43m (216)", "unstrained_cell_to_which_the_indices_refer": {"a_ang": 6.133, "b_ang": 6.133, "c_ang": 6.133, "alpha": 90.0, "beta": 90.0, "gamma": 90.0}, "bulk_modulus_at_fixed_shape_and_sites_GPa": 54, "unstrained_gap_on_its_own_denser_mesh_eV": 0.44}, "structures_r2SCAN": {"about": "The atoms are those nearest the guest, in Å from it, with z along the fault's normal.", "cell_ang": [[8.673, -6.133, 0.0], [8.673, 6.133, 0.0], [0.0, 0.0, 34.724]], "at_a_height_of_-0.99_ang": ["Al 0.000 0.000 0.000", "Ga -0.002 -1.455 2.001", "Sb -0.001 -1.459 -2.245", "Sb 2.193 1.536 -0.143", "Sb -2.196 1.536 -0.142", "Sb -0.002 -0.062 4.281", "Sb 2.160 -3.018 2.207", "Sb -2.164 -3.017 2.205", "Ga -2.174 -2.982 -2.250", "Ga 2.172 -2.983 -2.250", "Ga 4.345 -0.040 0.046", "Ga -4.349 -0.040 0.046", "Sb 2.167 3.120 2.206", "Sb -2.172 3.120 2.205", "Ga -0.002 0.065 -4.416", "Ga 2.171 3.164 -2.256", "Ga -2.176 3.164 -2.255"], "at_the_reference": ["Al 0.000 0.000 0.000", "Sb 2.177 1.542 -0.003", "Sb -2.180 1.540 -0.005", "Sb -0.002 -1.541 -2.179", "Sb 0.000 -1.542 2.180", "Ga -0.002 0.024 4.327", "Ga 2.169 3.069 2.169", "Ga 4.340 0.002 -0.002", "Ga -2.175 3.068 2.166", "Ga -2.171 -3.072 2.169", "Ga 2.169 -3.073 2.170", "Ga 2.169 3.070 -2.175", "Ga 2.169 -3.071 -2.177", "Ga -4.344 0.002 -0.001", "Ga -0.001 -0.004 -4.345", "Ga -2.174 3.069 -2.175", "Ga -2.172 -3.071 -2.178"]}, "run_times": ["r²SCAN relaxation of the perfect crystal, in VASP (2 atoms): 129 s on 16 vCPUs (AMD EPYC).", "a search of a boundary's structures on the learned potential PET-MAD (32 atoms): 47 s on 16 vCPUs (AMD EPYC).", "r²SCAN relaxation of a fault, with single points of it and of the perfect crystal, in VASP (32 atoms): 2,581 s on 32 vCPUs (AMD EPYC).", "a search of a guest's sites and forms on the learned potential PET-MAD (128 atoms): 50 s on 16 vCPUs (Intel Xeon).", "r²SCAN runs of the wide cell without a guest, in VASP, 2 runs (128 atoms): 791 to 2,312 s each on 32 vCPUs (AMD EPYC).", "r²SCAN relaxation and single point of a guest at one site, in VASP, 4 runs (128 atoms): 948 to 1,303 s each on 32 vCPUs (AMD EPYC, Intel Xeon).", "HSE06 single points on r²SCAN's structures, in VASP, 3 runs (128 atoms): 909 to 1,473 s each on 32 vCPUs (AMD EPYC, Intel Xeon).", "PBEsol search for the perfect crystal's volume, in VASP (2 atoms): 32 s on 16 vCPUs (AMD EPYC).", "PBEsol single points on r²SCAN's structures, in VASP, 3 runs (128 atoms): 158 to 173 s each on 32 vCPUs (AMD EPYC)."]}